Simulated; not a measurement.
{"material": "P-6m2 InSe(0001) on Fdd2 Au₂O₃(010)", "family": "junctions of semiconductors and insulators", "design": {"substrate": "Au2O3", "film": "InSe P-6m2", "fit": 1}, "method": "One abrupt interface between two stoichiometric slabs in vacuum, at 0 K, with the film strained to the substrate. Indices are on the axes of each space group's standard setting. Each crystal was relaxed beforehand in r²SCAN+rVV10 in VASP. The learned potential PET-MAD ranked its faces and endings, and with D3 chose the arrangement, and but for magnetic metals and some other magnets set the film's thinning and inner displacements and each slab's far face, which DFT holds as they are. r²SCAN+rVV10 in our DFT code (PAW, 480 eV, dipole correction) relaxed up to 6 Å on each side of the interface, and the same atoms of each slab alone, for up to three pairs of endings. The values are those of the pair with the highest work of separation less the cost of its two cuts, which is the potential's less what the bare slabs gain in DFT. Band edges are those of the unstrained bulk crystals in HSE06, plus any spin–orbit shift from r²SCAN in VASP, lined up by the atoms' potentials in each slab's middle, and followed to the interface along any field there.", "check_against_measurements": {"summary": "The valence offsets were compared with published measurements on 103 pairs, whatever face was measured, and the conduction offsets on 40, many of them derived from measured gaps. They were 0.91 and 0.93 eV off (root mean square). Half of the valence offsets were within 0.38 eV, but 19 missed by over 1 eV, and the worst by 3.9 eV. Sorted afterwards, those with a face that is said to be made neutral by a partly filled plane, or with a warning of a field, did no better than predicting no change, and those with a gap of over 6 eV were about 1.2 eV off. The work and the dipole are unchecked. About a fifth of the library was added after this comparison: most of its magnets, ordered alloys and semimetals, every crystal of over 24 atoms, and those with Pr, Nd or a noble gas.", "properties": {"valence offset": {"bar": "missed, with a mean error in a change of 0.92 eV, against a bar of 0.35 and 1.76 for predicting no change", "least_change_taken_as_resolved": "0.95 eV"}, "conduction offset": {"bar": "missed, with a mean error in a change of 0.70 eV, against a bar of 0.35 and 1.42 for predicting no change", "least_change_taken_as_resolved": "0.95 eV"}}}, "known_limit": "Our DFT code often warns that a k-mesh, which is shifted off Γ, lacks the crystal's symmetry. For 107 bulk crystals with that warning, the HSE06 gaps were within 0.1 eV of VASP's. Its effect on the slabs is untested.", "warnings": ["Nothing tests how far the two crystals would react in time, or whether this interface could be grown. Other faces, endings or oxygen contents can give very different values."], "caution": "Some of these results are doubtful; see the notes after them.", "substrate": {"formula": "Au2O3", "space_group": "Fdd2", "lattice_lengths_A": [10.542, 12.862, 3.847], "face": "(010)", "cells_in_the_ending": 1, "outer_planes_before_relaxing": "O, Au at 0.5 Å, O at 1.1 Å, Au at 1.6 Å", "on_the_relaxed_bare_face": "each element's outermost atom lies at a depth of 0.0 Å for O and 0.5 Å for Au", "hse06_gap_eV": 2.5, "r2scan_rvv10_gap_without_spin_orbit_coupling_eV": 1.28, "spin_orbit_coupling_included": true, "bare_ionisation_energy_eV": 7.57, "bare_electron_affinity_eV": 5.07}, "film": {"formula": "InSe", "space_group": "P-6m2", "lattice_lengths_A": [4.026, 4.026, 16.891], "face": "(0001)", "cells_in_the_ending": 1, "outer_planes_before_relaxing": "Se, In at 1.3 Å", "on_the_relaxed_bare_face": "each element's outermost atom lies at a depth of 0.0 Å for Se and 1.3 Å for In", "note": "The lattice lengths are the unstrained crystal's, and the bare levels the strained film's.", "hse06_gap_eV": 1.1, "r2scan_rvv10_gap_without_spin_orbit_coupling_eV": 0.79, "spin_orbit_coupling_included": true, "bare_ionisation_energy_eV": 5.63, "bare_electron_affinity_eV": 4.53}, "fit": "6 cells of InSe(0001) on 4 of Au₂O₃(010), with [1-210] along [001], in 81.1 Å² and 236 atoms; the film is strained by +0.8% and −4.5% in the plane and +1.3% along its normal", "values": {"valence_offset_eV": 0.34, "conduction_offset_eV": -1.06, "work_of_separation_J_per_m2": 0.64, "shortest_distance_across_A": 2.47, "interface_dipole_eV": -1.59, "alignment": "straddling (type I), with the lower conduction edge in InSe and the higher valence edge in InSe"}, "standard_errors": {}, "definitions": {"valence_offset_eV": "The film's valence edge less the substrate's.", "conduction_offset_eV": "The film's conduction edge less the substrate's.", "work_of_separation_J_per_m2": "The energy to part the interface into two relaxed slabs, with the film still strained.", "shortest_distance_across_A": "The shortest distance between an atom of the substrate and one of the film.", "interface_dipole_eV": "How far joining raises the film's levels against the substrate's, from where a common vacuum level puts them."}, "search": ["the learned potential PET-MAD, with D3's dispersion, relaxed 32 placings, and has a work of separation of 0.72 J/m² for this one", "Au₂O₃ ends, before relaxing and in one cell of its face, in O, Au at 0.5 Å, O at 1.1 Å, Au at 1.6 Å", "InSe ends, before relaxing and in one cell of its face, in Se, In at 1.3 Å"], "other_endings": [], "bonding": "shortest distance across 2.47 Å (Se–O, the film's atom first); contacts within 1.17 times their covalent radii and 0.7 Å of both atoms' shortest: Se–Au 4.9 per nm² at 2.48–2.66 Å", "structure": {"cell_A": [[3.847, 0.0, 0.0], [0.0, 21.084, 0.0], [0.0, 0.0, 69.12]], "symbols": "O Au O Au O O Au O Au O O Au O Au O O Au O Au O O Au O Au O O Au O Au O O Au O Au O O Au O Au O O Au O Au O O Au O Au O O Au O Au O O Au O Au O O Au O Au O O Au O Au O O Au O Au O O Au O Au O O Au O Au O O Au O Au O O Au O Au O O Au O Au O O Au O Au O O Au O Au O O Au O Au O O Au O Au O O Au O Au O O Au O Au O O Au O Au O O Au O Au O Se In In Se Se In In Se Se In In Se Se In In Se Se In In Se Se In In Se Se In In Se Se In In Se Se In In Se Se In In Se Se In In Se Se In In Se Se In In Se Se In In Se Se In In Se Se In In Se Se In In Se Se In In Se Se In In Se Se In In Se Se In In Se Se In In Se Se In In Se Se In In Se", "substrate_atoms": 140, "positions_from_the_learned_potential_A": [[3.02, 2.66, 7.41], [0.56, 1.39, 7.92], [1.92, 21.08, 8.19], [2.69, 3.85, 8.93], [1.33, 2.45, 9.55], [2.38, 5.09, 10.56], [1.88, 1.24, 11.05], [3.13, 2.63, 11.63], [1.9, 4.04, 12.21], [2.41, 0.19, 12.68], [1.44, 2.83, 13.78], [2.86, 1.4, 14.25], [0.26, 0.0, 14.84], [0.94, 3.87, 15.43], [3.37, 2.44, 15.9], [0.48, 5.08, 17.0], [3.83, 1.23, 17.47], [1.22, 2.64, 18.05], [3.83, 4.04, 18.64], [0.48, 0.19, 19.11], [3.37, 2.83, 20.21], [0.94, 1.4, 20.68], [2.18, 0.0, 21.27], [2.86, 3.87, 21.86], [1.44, 2.44, 22.33], [2.41, 5.08, 23.43], [1.91, 1.24, 23.89], [3.16, 2.65, 24.47], [1.92, 4.04, 25.07], [2.43, 0.21, 25.52], [1.46, 2.84, 26.61], [2.92, 1.41, 27.11], [0.34, 0.01, 27.66], [1.0, 3.74, 28.38], [3.44, 2.37, 28.77], [1.09, 7.93, 7.41], [2.49, 6.66, 7.92], [3.84, 5.27, 8.19], [0.76, 9.12, 8.93], [3.25, 7.72, 9.55], [0.46, 10.36, 10.56], [3.8, 6.51, 11.05], [1.21, 7.9, 11.63], [3.82, 9.31, 12.21], [0.48, 5.46, 12.68], [3.37, 8.1, 13.78], [0.94, 6.67, 14.25], [2.18, 5.27, 14.84], [2.86, 9.14, 15.43], [1.44, 7.71, 15.9], [2.41, 10.35, 17.0], [1.9, 6.51, 17.47], [3.15, 7.91, 18.05], [1.9, 9.31, 18.64], [2.41, 5.46, 19.11], [1.44, 8.1, 20.21], [2.86, 6.67, 20.68], [0.26, 5.27, 21.27], [0.94, 9.14, 21.86], [3.37, 7.71, 22.33], [0.48, 10.35, 23.43], [3.83, 6.51, 23.92], [1.22, 7.91, 24.51], [3.81, 9.3, 25.08], [0.5, 5.46, 25.56], [3.32, 8.1, 26.65], [0.89, 6.65, 27.2], [2.16, 5.28, 27.88], [2.64, 9.17, 28.27], [1.3, 7.78, 28.75], [3.02, 13.2, 7.41], [0.56, 11.93, 7.92], [1.92, 10.54, 8.19], [2.69, 14.39, 8.93], [1.33, 13.0, 9.55], [2.38, 15.63, 10.56], [1.88, 11.78, 11.05], [3.13, 13.17, 11.63], [1.9, 14.58, 12.21], [2.41, 10.73, 12.68], [1.44, 13.37, 13.78], [2.86, 11.94, 14.25], [0.26, 10.54, 14.84], [0.94, 14.41, 15.43], [3.37, 12.99, 15.9], [0.48, 15.62, 17.0], [3.83, 11.78, 17.47], [1.22, 13.18, 18.05], [3.83, 14.58, 18.64], [0.48, 10.73, 19.11], [3.37, 13.37, 20.21], [0.94, 11.94, 20.68], [2.18, 10.54, 21.27], [2.86, 14.41, 21.86], [1.44, 12.99, 22.33], [2.41, 15.62, 23.43], [1.89, 11.78, 23.89], [3.1, 13.2, 24.5], [1.84, 14.59, 25.08], [2.35, 10.71, 25.5], [1.27, 13.41, 26.6], [2.68, 11.93, 27.09], [0.08, 10.56, 27.72], [0.64, 14.29, 28.36], [3.06, 12.92, 28.71], [1.09, 18.48, 7.41], [2.49, 17.2, 7.92], [3.84, 15.81, 8.19], [0.76, 19.66, 8.93], [3.25, 18.27, 9.55], [0.46, 20.9, 10.56], [3.8, 17.05, 11.05], [1.21, 18.44, 11.63], [3.82, 19.85, 12.21], [0.48, 16.0, 12.68], [3.37, 18.64, 13.78], [0.94, 17.21, 14.25], [2.18, 15.81, 14.84], [2.86, 19.68, 15.43], [1.44, 18.26, 15.9], [2.41, 20.89, 17.0], [1.9, 17.05, 17.47], [3.15, 18.45, 18.05], [1.9, 19.85, 18.64], [2.41, 16.0, 19.11], [1.44, 18.64, 20.21], [2.86, 17.21, 20.68], [0.26, 15.81, 21.27], [0.94, 19.68, 21.86], [3.37, 18.26, 22.33], [0.48, 20.89, 23.43], [3.81, 17.05, 23.91], [1.22, 18.44, 24.48], [3.83, 19.85, 25.05], [0.43, 16.01, 25.59], [3.31, 18.66, 26.58], [0.87, 17.23, 27.17], [1.94, 15.78, 28.0], [2.87, 19.75, 28.25], [1.35, 18.48, 28.63], [3.53, 2.26, 61.71], [3.53, 4.56, 60.41], [3.52, 4.55, 57.62], [3.52, 2.25, 56.31], [1.59, 3.45, 53.15], [3.51, 2.23, 51.85], [3.51, 2.23, 49.06], [1.59, 3.44, 47.76], [3.51, 2.25, 44.59], [3.51, 4.56, 43.29], [3.52, 4.55, 40.5], [3.52, 2.25, 39.2], [1.59, 3.45, 36.04], [3.5, 2.22, 34.67], [3.18, 2.2, 31.75], [1.24, 3.74, 30.82], [1.6, 5.78, 61.71], [1.6, 8.07, 60.41], [1.59, 8.06, 57.62], [1.59, 5.76, 56.31], [3.51, 6.96, 53.15], [1.59, 5.75, 51.85], [1.59, 5.74, 49.06], [3.51, 6.96, 47.76], [1.59, 5.77, 44.59], [1.59, 8.07, 43.29], [1.59, 8.06, 40.5], [1.59, 5.76, 39.2], [3.51, 6.96, 36.04], [1.59, 5.74, 34.79], [1.48, 6.04, 32.1], [3.4, 6.98, 30.68], [3.53, 9.29, 61.71], [3.53, 11.58, 60.41], [3.52, 11.58, 57.62], [3.52, 9.28, 56.31], [1.59, 10.48, 53.15], [3.51, 9.26, 51.85], [3.51, 9.25, 49.06], [1.59, 10.47, 47.76], [3.51, 9.28, 44.59], [3.51, 11.58, 43.29], [3.52, 11.58, 40.5], [3.52, 9.28, 39.2], [1.59, 10.48, 36.04], [3.52, 9.27, 34.69], [3.67, 9.29, 31.85], [1.79, 10.44, 30.4], [1.6, 12.8, 61.71], [1.6, 15.1, 60.41], [1.59, 15.09, 57.62], [1.59, 12.79, 56.31], [3.51, 13.99, 53.15], [1.59, 12.78, 51.85], [1.59, 12.77, 49.06], [3.51, 13.99, 47.76], [1.59, 12.8, 44.59], [1.59, 15.1, 43.29], [1.59, 15.09, 40.5], [1.59, 12.79, 39.2], [3.51, 13.99, 36.04], [1.61, 12.75, 34.69], [2.05, 12.73, 31.79], [0.14, 14.26, 30.81], [3.53, 16.32, 61.71], [3.53, 18.61, 60.41], [3.52, 18.6, 57.62], [3.52, 16.3, 56.31], [1.59, 17.5, 53.15], [3.51, 16.29, 51.85], [3.51, 16.28, 49.06], [1.59, 17.5, 47.76], [3.51, 16.31, 44.59], [3.51, 18.61, 43.29], [3.52, 18.6, 40.5], [3.52, 16.3, 39.2], [1.59, 17.5, 36.04], [3.51, 16.27, 34.84], [3.65, 16.48, 32.17], [1.72, 17.47, 30.76], [1.6, 19.83, 61.71], [1.6, 1.04, 60.41], [1.59, 1.03, 57.62], [1.59, 19.82, 56.31], [3.51, 21.02, 53.15], [1.59, 19.8, 51.85], [1.59, 19.8, 49.06], [3.51, 21.01, 47.76], [1.59, 19.82, 44.59], [1.59, 1.04, 43.29], [1.59, 1.03, 40.5], [1.59, 19.82, 39.2], [3.51, 21.02, 36.04], [1.58, 19.81, 34.73], [1.31, 19.76, 31.95], [3.18, 20.9, 30.53]], "relaxed_positions_A": [[3.02, 2.66, 7.41], [0.56, 1.39, 7.92], [1.92, 21.08, 8.19], [2.69, 3.85, 8.93], [1.33, 2.45, 9.55], [2.38, 5.09, 10.56], [1.88, 1.24, 11.05], [3.13, 2.63, 11.63], [1.9, 4.04, 12.21], [2.41, 0.19, 12.68], [1.44, 2.83, 13.78], [2.86, 1.4, 14.25], [0.26, 0.0, 14.84], [0.94, 3.87, 15.43], [3.37, 2.44, 15.9], [0.48, 5.08, 17.0], [3.83, 1.23, 17.47], [1.22, 2.64, 18.05], [3.83, 4.04, 18.64], [0.48, 0.19, 19.11], [3.37, 2.83, 20.21], [0.94, 1.4, 20.68], [2.18, 0.0, 21.27], [2.86, 3.87, 21.86], [1.44, 2.44, 22.33], [2.41, 5.08, 23.43], [1.91, 1.24, 23.9], [3.15, 2.65, 24.47], [1.92, 4.05, 25.06], [2.44, 0.21, 25.53], [1.48, 2.84, 26.6], [2.93, 1.42, 27.12], [0.32, -0.01, 27.66], [0.98, 3.75, 28.36], [3.45, 2.37, 28.78], [1.09, 7.93, 7.41], [2.49, 6.66, 7.92], [3.84, 5.27, 8.19], [0.76, 9.12, 8.93], [3.25, 7.72, 9.55], [0.46, 10.36, 10.56], [3.8, 6.51, 11.05], [1.21, 7.9, 11.63], [3.82, 9.31, 12.21], [0.48, 5.46, 12.68], [3.37, 8.1, 13.78], [0.94, 6.67, 14.25], [2.18, 5.27, 14.84], [2.86, 9.14, 15.43], [1.44, 7.71, 15.9], [2.41, 10.35, 17.0], [1.9, 6.51, 17.47], [3.15, 7.91, 18.05], [1.9, 9.31, 18.64], [2.41, 5.46, 19.11], [1.44, 8.1, 20.21], [2.86, 6.67, 20.68], [0.26, 5.27, 21.27], [0.94, 9.14, 21.86], [3.37, 7.71, 22.33], [0.48, 10.35, 23.43], [3.83, 6.5, 23.92], [1.21, 7.91, 24.5], [3.8, 9.31, 25.07], [0.51, 5.46, 25.57], [3.33, 8.1, 26.63], [0.88, 6.66, 27.19], [2.14, 5.29, 27.85], [2.63, 9.17, 28.24], [1.29, 7.79, 28.74], [3.02, 13.2, 7.41], [0.56, 11.93, 7.92], [1.92, 10.54, 8.19], [2.69, 14.39, 8.93], [1.33, 13.0, 9.55], [2.38, 15.63, 10.56], [1.88, 11.78, 11.05], [3.13, 13.17, 11.63], [1.9, 14.58, 12.21], [2.41, 10.73, 12.68], [1.44, 13.37, 13.78], [2.86, 11.94, 14.25], [0.26, 10.54, 14.84], [0.94, 14.41, 15.43], [3.37, 12.99, 15.9], [0.48, 15.62, 17.0], [3.83, 11.78, 17.47], [1.22, 13.18, 18.05], [3.83, 14.58, 18.64], [0.48, 10.73, 19.11], [3.37, 13.37, 20.21], [0.94, 11.94, 20.68], [2.18, 10.54, 21.27], [2.86, 14.41, 21.86], [1.44, 12.99, 22.33], [2.41, 15.62, 23.43], [1.88, 11.78, 23.89], [3.09, 13.2, 24.49], [1.84, 14.59, 25.07], [2.36, 10.72, 25.5], [1.28, 13.4, 26.59], [2.67, 11.94, 27.09], [0.07, 10.58, 27.74], [0.59, 14.3, 28.32], [3.03, 12.93, 28.72], [1.09, 18.48, 7.41], [2.49, 17.2, 7.92], [3.84, 15.81, 8.19], [0.76, 19.66, 8.93], [3.25, 18.27, 9.55], [0.46, 20.9, 10.56], [3.8, 17.05, 11.05], [1.21, 18.44, 11.63], [3.82, 19.85, 12.21], [0.48, 16.0, 12.68], [3.37, 18.64, 13.78], [0.94, 17.21, 14.25], [2.18, 15.81, 14.84], [2.86, 19.68, 15.43], [1.44, 18.26, 15.9], [2.41, 20.89, 17.0], [1.9, 17.05, 17.47], [3.15, 18.45, 18.05], [1.9, 19.85, 18.64], [2.41, 16.0, 19.11], [1.44, 18.64, 20.21], [2.86, 17.21, 20.68], [0.26, 15.81, 21.27], [0.94, 19.68, 21.86], [3.37, 18.26, 22.33], [0.48, 20.89, 23.43], [3.81, 17.04, 23.91], [1.2, 18.44, 24.46], [3.82, 19.85, 25.03], [0.43, 15.99, 25.57], [3.29, 18.63, 26.53], [0.82, 17.24, 27.16], [1.9, 15.78, 27.97], [2.79, 19.75, 28.2], [1.25, 18.52, 28.59], [3.53, 2.26, 61.7], [3.53, 4.56, 60.4], [3.52, 4.55, 57.61], [3.52, 2.25, 56.31], [1.59, 3.45, 53.15], [3.51, 2.24, 51.84], [3.52, 2.23, 49.05], [1.59, 3.45, 47.75], [3.52, 2.26, 44.59], [3.52, 4.56, 43.28], [3.52, 4.55, 40.49], [3.52, 2.25, 39.19], [1.59, 3.45, 36.03], [3.48, 2.23, 34.61], [3.22, 2.2, 31.65], [1.27, 3.76, 30.81], [1.6, 5.78, 61.7], [1.6, 8.07, 60.4], [1.59, 8.07, 57.61], [1.59, 5.77, 56.31], [3.51, 6.97, 53.15], [1.59, 5.75, 51.84], [1.59, 5.74, 49.05], [3.52, 6.96, 47.75], [1.59, 5.77, 44.59], [1.59, 8.07, 43.28], [1.59, 8.07, 40.49], [1.59, 5.77, 39.19], [3.51, 6.97, 36.03], [1.59, 5.74, 34.8], [1.48, 6.06, 32.11], [3.4, 6.97, 30.66], [3.53, 9.29, 61.7], [3.53, 11.59, 60.4], [3.52, 11.58, 57.61], [3.52, 9.28, 56.31], [1.59, 10.48, 53.15], [3.51, 9.26, 51.84], [3.52, 9.26, 49.05], [1.59, 10.47, 47.75], [3.52, 9.29, 44.59], [3.52, 11.59, 43.28], [3.52, 11.58, 40.49], [3.52, 9.28, 39.19], [1.59, 10.48, 36.03], [3.53, 9.27, 34.69], [3.65, 9.28, 31.86], [1.77, 10.43, 30.41], [1.6, 12.81, 61.7], [1.6, 15.1, 60.4], [1.59, 15.09, 57.61], [1.59, 12.79, 56.31], [3.51, 13.99, 53.15], [1.59, 12.78, 51.84], [1.59, 12.77, 49.05], [3.52, 13.99, 47.75], [1.59, 12.8, 44.59], [1.59, 15.1, 43.28], [1.59, 15.09, 40.49], [1.59, 12.79, 39.19], [3.51, 13.99, 36.03], [1.62, 12.76, 34.65], [2.01, 12.76, 31.73], [0.1, 14.3, 30.8], [3.53, 16.32, 61.7], [3.53, 18.62, 60.4], [3.52, 18.61, 57.61], [3.52, 16.31, 56.31], [1.59, 17.51, 53.15], [3.51, 16.29, 51.84], [3.52, 16.29, 49.05], [1.59, 17.5, 47.75], [3.52, 16.31, 44.59], [3.52, 18.61, 43.28], [3.52, 18.61, 40.49], [3.52, 16.31, 39.19], [1.59, 17.51, 36.03], [3.51, 16.27, 34.84], [3.72, 16.5, 32.19], [1.79, 17.46, 30.76], [1.6, 19.83, 61.7], [1.6, 1.05, 60.4], [1.59, 1.04, 57.61], [1.59, 19.82, 56.31], [3.51, 21.02, 53.15], [1.59, 19.81, 51.84], [1.59, 19.8, 49.05], [3.52, 21.02, 47.75], [1.59, 19.83, 44.59], [1.59, 1.04, 43.28], [1.59, 1.04, 40.49], [1.59, 19.82, 39.19], [3.51, 21.02, 36.03], [1.57, 19.81, 34.74], [1.39, 19.73, 31.96], [3.25, 20.88, 30.54]], "largest_force_eV_per_A": 0.045}, "notes_on_the_results": {"warnings": ["Alone, the slab of Au₂O₃ has states deep in its gap, as a face that isn't fully reconstructed does. Its bare levels, the dipole and the work may therefore be far from a real surface's, and so may the line-up where the crystals hardly bond."]}, "run_times": ["structure search with the learned potential PET-MAD and D3 (236 atoms): 712 s on 16 vCPUs (AMD EPYC).", "r²SCAN+rVV10 potentials and edges of a bulk crystal in our DFT code, 2 runs (8 to 10 atoms): 7 to 10 s each on 16 vCPUs (AMD EPYC).", "HSE06 band edges of a bulk crystal in our DFT code, 2 runs (8 to 10 atoms): 10 to 13 s each on 16 vCPUs (AMD EPYC).", "r²SCAN+rVV10 relaxation of a slab in our DFT code (236 atoms): 918 s on 60 vCPUs (AMD EPYC).", "r²SCAN+rVV10 single point of a slab in our DFT code (236 atoms): 517 s on 60 vCPUs (AMD EPYC).", "r²SCAN+rVV10 relaxation of a slab in our DFT code, 2 runs (96 to 140 atoms): 130 to 435 s each on 16 vCPUs (AMD EPYC, Intel Xeon).", "r²SCAN+rVV10 single point of a slab in our DFT code, 2 runs (96 to 140 atoms): 136 to 151 s each on 16 vCPUs (AMD EPYC)."]}